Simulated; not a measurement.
{"subject": "Segregation of Ir to the Σ13 (510)[001] symmetric tilt boundary of Mo (bcc)", "series": ["Guests at the Σ13 (510)[001] symmetric tilt boundary of Mo (bcc), in which the guest changes", "Ir at the grain boundaries of Mo (bcc), in which the boundary changes", "Ir at the Σ13 (510)[001] symmetric tilt boundary of bcc metals, in which the host changes"], "method": "Plane-wave PAW r²SCAN, at a cutoff of 570 eV, with no spin–orbit coupling, zero-point energy or entropy. The periodic cell has 126 sites and one guest for every 0.76 nm² of the boundary, 9.3 Å from its images. Its size is fixed, and its second boundary, whose atoms are held, is 13.2 Å away. The learned potential PET-MAD proposed forms at the boundary from 22 starts. r²SCAN relaxed 7 of those forms, mostly the likeliest to be lowest. The perfect crystal, in a cell of 128 sites, was searched likewise. The starts had the guest both on sites and in holes, and an atom that it replaces goes to the perfect crystal. A guest beside a vacancy wasn't tried, and a large one may lie lower there. Relaxations ran to 0.015 eV/Å, looser than the program's default, on 6 k-points with a Gaussian smearing of 0.25 eV. Each energy is a single point on 30 k-points, at a smearing of 0.15 eV, with a search for lower electronic states, extrapolated to no smearing. In those the program solves a few k-points and interpolates to the rest, which isn't its default, and the search's trials take a coarser mesh. The other cells' meshes are about as dense. The other methods are such single points on r²SCAN's lowest structures, scaled to their own volume of Mo: PBEsol (330 eV, lengths × 0.9932) and RPBE (330 eV, lengths × 1.008). Neighbours are an element's atoms up to 1.25 times as far as its nearest. A segregation energy is a form's energy less that of the guest's lowest form in the perfect crystal, so a negative one means that the boundary binds it. Whether the guest would dissolve or precipitate isn't tested.", "known_errors": "In our tests on 14 cases in metals, twice the area moved the lowest segregation energy by 0.04 eV on average (6% of the mean size, and at most 0.20 eV), and the change in the work of separation by 0.05 eV on average (5% of the mean size, and at most 0.39 eV). Harder searches on other potentials found a form over 0.05 eV lower, in the bulk or at the boundary, in none of 40 random cases, and on the faces in 1 of 40.", "lab_check": "This sort missed its lab check, of segregation energies in metals. Differences between guests' enthalpies in one metal were off by 0.43 eV, or 139% of their measured size. The median of three of our higher-energy boundaries stood for a polycrystal. Ours is the lowest site's energy at 0 K, while a measurement is made hot, and averages over many sites.", "clean_boundary": {"method": "r²SCAN", "crystal": "bcc", "sigma": 13, "disorientation_deg": 22.62, "energy_J_m2": 1.951, "excess_volume_A": 0.21, "work_of_separation_J_m2": 4.9, "roomiest_hole_radius_A": 2.31, "roomiest_hole_radius_in_the_bulk_A": 1.76, "repeat_in_coincidence_cells": 1, "found_by": "A search of 3,068 trials on interatomic potentials, ranked by the learned PET-MAD, varied the grains' slide, the boundary's number of atoms and its repeat, at the crystal's composition. r²SCAN relaxed the lowest candidates, and this is the lowest of those that ended soundly, or the simplest that ties with it."}, "in_the_perfect_crystal": [{"form": "in place of Mo", "r²SCAN": {"site_without_the_guest": {"neighbours": "14 Mo at a mean 2.91 Å", "Voronoi_volume_A3": 15.6}, "guest_to_neighbours_A": {"Mo": [2.76, 2.76, 2.76, 2.76, 2.76, 2.76, 2.76, 2.76, 3.11, 3.11, 3.11, 3.11, 3.11, 3.11]}, "guest_Voronoi_volume_A3": 15.9, "largest_move_of_the_host_A": 0.04, "guest_Bader_charge_e": -1.39}}], "at_the_boundary": [{"form": "in place of Mo, 1.3 Å from the plane", "such_places_per_nm2": 7.9, "r²SCAN": {"site_without_the_guest": {"neighbours": "10 Mo at a mean 2.78 Å", "Voronoi_volume_A3": 16.1}, "guest_to_neighbours_A": {"Mo": [2.55, 2.61, 2.61, 2.62, 2.62, 2.76, 2.76, 2.86, 3.11, 3.13, 3.15]}, "guest_Voronoi_volume_A3": 15.8, "largest_move_of_the_host_A": 0.08, "guest_Bader_charge_e": -1.37, "segregation_energy_eV": -1.03}}, {"form": "in place of Mo, 2.2 Å from the plane", "such_places_per_nm2": 7.9, "r²SCAN": {"site_without_the_guest": {"neighbours": "12 Mo at a mean 2.89 Å", "Voronoi_volume_A3": 16.5}, "guest_to_neighbours_A": {"Mo": [2.66, 2.66, 2.68, 2.69, 2.73, 2.81, 2.81, 3.03, 3.03, 3.12, 3.13, 3.3]}, "guest_Voronoi_volume_A3": 16.5, "largest_move_of_the_host_A": 0.14, "guest_Bader_charge_e": -1.33, "segregation_energy_eV": -0.67}}, {"form": "in place of Mo, on the plane (the roomiest site)", "such_places_per_nm2": 3.95, "r²SCAN": {"site_without_the_guest": {"neighbours": "15 Mo at a mean 3.09 Å", "Voronoi_volume_A3": 18.9}, "guest_to_neighbours_A": {"Mo": [2.83, 2.84, 2.85, 2.86, 3.01, 3.01, 3.05, 3.06, 3.06, 3.06, 3.08, 3.1, 3.4]}, "guest_Voronoi_volume_A3": 18.8, "largest_move_of_the_host_A": 0.08, "guest_Bader_charge_e": -1.16, "segregation_energy_eV": -0.58}}, {"form": "in place of Mo, on the plane (the tightest site)", "such_places_per_nm2": 3.95, "r²SCAN": {"site_without_the_guest": {"neighbours": "13 Mo at a mean 2.84 Å", "Voronoi_volume_A3": 15.0}, "guest_to_neighbours_A": {"Mo": [2.66, 2.66, 2.66, 2.66, 2.76, 2.76, 2.77, 2.77, 2.96, 2.96, 3.08, 3.14, 3.14]}, "guest_Voronoi_volume_A3": 15.2, "largest_move_of_the_host_A": 0.07, "guest_Bader_charge_e": -1.4, "segregation_energy_eV": -0.54}}, {"form": "in place of Mo, 3.0 Å from the plane", "such_places_per_nm2": 7.9, "r²SCAN": {"site_without_the_guest": {"neighbours": "14 Mo at a mean 2.90 Å", "Voronoi_volume_A3": 15.4}, "guest_to_neighbours_A": {"Mo": [2.66, 2.67, 2.73, 2.73, 2.76, 2.76, 2.84, 2.84, 2.91, 2.94, 3.06, 3.13, 3.13]}, "guest_Voronoi_volume_A3": 15.6, "largest_move_of_the_host_A": 0.09, "guest_Bader_charge_e": -1.36, "segregation_energy_eV": -0.35}}, {"form": "interstitial, on the plane", "such_places_per_nm2": 3.95, "r²SCAN": {"nearest_site_of_the_clean_cell_A": 2.29, "guest_to_neighbours_A": {"Mo": [2.53, 2.53, 2.53, 2.53, 2.55, 2.55, 2.56, 2.56, 2.97]}, "guest_Voronoi_volume_A3": 13.5, "largest_move_of_the_host_A": 0.26, "guest_Bader_charge_e": -1.5, "segregation_energy_eV": -0.28}}], "lowest_form": {"segregation_energy_eV": {"r²SCAN": -1.03, "PBEsol": -0.93, "RPBE": -0.94}, "agreement": "The methods agree on the sign. In r²SCAN, PBEsol and RPBE the boundary binds the guest. They span 0.10 eV, or 10% of the largest."}, "cohesion": {"method": "The cell is parted at the weakest cut that was found for the clean boundary (others may be as weak) by 13 Å of vacuum, with a dipole correction, and relaxed. The change in the work of separation is the guest's energy on the faces less that in its lowest form at the boundary (Rice and Wang's measure), so a positive one strengthens it and a negative one embrittles it. This is ideal brittle parting, with no plasticity, and it matters only as far as the guest gathers there. r²SCAN relaxed 4 of the potential's forms on the faces.", "lab_check": "This sort passed its lab check, of the sign of a guest's effect on cohesion in metals. Most of those measurements are loose, and the size of the change is unchecked.", "with_the_guest_in_its_lowest_form_on_or_just_under_either_face": {"form": "in place of Mo, 0.7 Å beneath the outermost plane of a face, though open to the vacuum", "r²SCAN": {"site_without_the_guest": {"neighbours": "9 Mo at a mean 2.90 Å"}, "guest_to_neighbours_A": {"Mo": [2.61, 2.61, 2.62, 2.62, 2.9, 3.03, 3.03, 3.05, 3.12]}, "largest_move_of_the_host_A": 0.17, "guest_Bader_charge_e": -1.18, "change_in_work_function_eV": 0.07, "segregation_energy_eV": -1.51}, "change_in_work_of_separation_eV_per_guest": {"r²SCAN": -0.48, "PBEsol": -0.48, "RPBE": -0.49}, "at_this_coverage": {"r²SCAN": {"J_m2": -0.1, "percent_of_the_clean_work": -2.1}}, "agreement": "The methods agree on the sign. In r²SCAN, PBEsol and RPBE it lowers the work of separation of the boundary. They span 0.01 eV, or 2% of the largest."}, "with_the_guest_left_where_that_cut_finds_it": {"form": "in place of Mo, in the outermost plane of a face", "r²SCAN": {"site_without_the_guest": {"neighbours": "5 Mo at a mean 2.65 Å"}, "guest_to_neighbours_A": {"Mo": [2.58, 2.58, 2.6, 2.6, 2.78, 3.09, 3.09, 3.1]}, "largest_move_of_the_host_A": 0.12, "guest_Bader_charge_e": -1.18, "change_in_work_function_eV": 0.12, "segregation_energy_eV": -1.38}, "change_in_work_of_separation_eV_per_guest": {"r²SCAN": -0.35, "PBEsol": -0.35, "RPBE": -0.39}, "at_this_coverage": {"r²SCAN": {"J_m2": -0.07, "percent_of_the_clean_work": -1.5}}, "agreement": "The methods agree on the sign. In r²SCAN, PBEsol and RPBE it lowers the work of this parting, which isn't the easiest. They span 0.04 eV, or 10% of the largest."}}, "structure": {"about": "The lowest form at the boundary, relaxed in r²SCAN, in Å, from the guest outwards. The boundary is normal to z.", "cell": [[4.726, 8.033, 0.0], [-4.726, 8.033, 0.0], [0.0, 0.0, 26.383]], "atoms": "Ir 0.00 0.00 0.00; Mo 0.01 -0.09 2.55; Mo -1.58 -1.92 -0.81; Mo 1.58 -1.92 -0.81; Mo 1.59 1.30 -1.63; Mo -1.59 1.30 -1.63; Mo -1.58 1.80 1.36; Mo 1.59 1.81 1.36; Mo 0.00 -0.61 -2.80; Mo 3.11 -0.04 0.09; Mo -3.13 -0.04 0.09; Mo 0.00 3.14 -0.26; Mo 0.00 -3.10 1.30; Mo -3.16 -0.05 2.63; Mo 3.19 -0.05 2.63; Mo 0.00 2.51 -3.38; Mo 0.00 -3.67 -2.09; Mo 3.14 -0.61 -2.80; Mo -3.15 -0.61 -2.80; Mo 0.00 3.14 2.95; Mo -1.57 -1.88 3.55; Mo 1.58 -1.88 3.55; Mo -1.56 1.25 4.31; Mo 1.57 1.25 4.31; Mo 1.57 -2.44 -3.97; Mo -1.58 -2.44 -3.97; Mo -1.57 0.65 -4.63; Mo 1.57 0.65 -4.63; Mo 1.57 4.36 -2.10; Mo -1.57 4.36 -2.10; Mo -1.57 -4.88 -0.25; Mo 1.57 -4.89 -0.25; Mo -3.16 2.52 -3.40; Mo 3.16 2.52 -3.40; Mo -1.57 4.94 1.32; Mo 1.57 4.94 1.32; Mo 0.00 -0.62 5.51; Mo -1.56 -4.87 2.96; Mo 1.57 -4.87 2.96; Mo 0.00 -1.21 -5.83; Mo 0.01 -3.68 4.81; Mo 0.00 6.14 -0.83; Mo -3.15 -0.62 5.53; Mo 0.00 -6.25 1.35; Mo 3.16 -0.62 5.52; Mo 0.00 2.50 6.09; Mo 1.58 3.74 -5.24; Mo -1.58 3.74 -5.24; Mo -1.57 4.35 4.81; Mo 1.58 4.34 4.81; Mo -3.15 -1.21 -5.84; Mo 3.15 -1.21 -5.84; Mo 0.00 1.89 -6.51; Mo 0.00 -4.30 -5.24; Mo 0.00 5.59 -3.97; Mo 0.00 -6.76 -1.61; Mo 0.01 6.12 3.55; Mo -1.57 -2.45 6.68; Mo 1.58 -2.45 6.68; Mo -3.14 2.50 6.09; Mo 3.15 2.50 6.09; Mo -3.15 1.89 -6.51; Mo 3.15 1.89 -6.51; Mo -1.57 0.64 7.34; Mo 1.58 0.65 7.34; Mo -1.57 0.05 -7.66; Mo 1.58 0.05 -7.67; Mo -1.57 -3.07 -7.10; Mo 1.58 -3.07 -7.10; Mo 0.01 -6.76 4.34; Mo 0.00 -1.22 8.55; Mo 0.00 4.96 -7.10; Mo 0.00 5.58 6.68; Mo 0.00 -7.39 -4.64; Mo -1.57 3.73 7.95; Mo 1.58 3.73 7.95; Mo 0.00 -4.30 7.95; Mo 0.00 -1.84 -8.86; Mo -1.57 3.11 -8.38; Mo 1.58 3.11 -8.38; Mo -3.15 -1.22 8.55; Mo 3.16 -1.22 8.55; Mo 0.01 1.88 9.21; Mo -3.15 -1.84 -8.86; Mo 3.15 -1.84 -8.86; Mo 0.00 -4.92 -8.38; Mo 0.00 1.33 -9.64; Mo -3.15 1.88 9.21; Mo 3.16 1.88 9.21; Mo -3.15 1.33 -9.64; Mo 3.15 1.33 -9.64; Mo -1.57 -3.08 9.80; Mo 1.58 -3.08 9.80; Mo 0.00 -7.39 7.34; Mo -1.57 0.05 10.37; Mo 1.58 0.05 10.37; Mo -1.57 -0.52 -10.57; Mo 1.58 -0.52 -10.57; Mo 0.00 4.95 9.80; Mo -1.57 -3.72 -10.23; Mo 1.58 -3.72 -10.23; Mo 0.00 -7.98 -7.67; Mo 0.00 4.31 -10.23; Mo -1.57 3.11 11.09; Mo 1.58 3.11 11.09; Mo 0.00 -1.84 11.57; Mo 0.00 -2.36 -11.84; Mo -3.15 -1.84 11.57; Mo 3.15 -1.84 11.57; Mo 0.00 -4.92 11.09; Mo -1.57 2.52 -11.84; Mo 1.58 2.52 -11.84; Mo 0.00 1.33 12.35; Mo -3.15 -2.36 -11.84; Mo 3.15 -2.36 -11.84; Mo -3.15 1.33 12.35; Mo 3.15 1.33 12.35; Mo 0.00 7.51 -10.57; Mo 0.00 -5.51 -11.84; Mo 0.00 -7.99 10.37; Mo -1.57 -0.52 -13.11; Mo 1.58 -0.52 -13.11; Mo -1.57 -3.72 12.94; Mo 1.58 -3.72 12.94; Mo 0.00 4.31 12.94; Mo 0.00 7.51 -13.11"}, "run_times": ["relaxations with the learned potential PET-MAD, which propose the guest's sites, 3 runs (126 to 128 atoms): 80 to 152 s each on 16 vCPUs (AMD EPYC).", "r²SCAN relaxation, 4 runs (128 to 129 atoms): 215 to 886 s each on 8 vCPUs (AMD EPYC, AMD EPYC 9755, Intel Xeon).", "r²SCAN single point, with a search for lower electronic states, in the DFT code, 8 runs (126 to 128 atoms): 343 to 3,067 s each on 16 vCPUs (AMD EPYC, AMD EPYC 9755, Intel Xeon, Intel Xeon 6975P-C, Intel Xeon Platinum 8124M).", "PBEsol stresses of the perfect crystal, for its lattice, in the DFT code (1 atoms): 5 s on 16 vCPUs (AMD EPYC).", "PBEsol single point, with a search for lower electronic states, in the DFT code (128 atoms): 254 s on 16 vCPUs (Intel Xeon).", "PBEsol single point, with a search for lower electronic states, in the DFT code, 6 runs (126 to 128 atoms): 23 to 36 s each on one H100.", "RPBE stresses of the perfect crystal, for its lattice, in the DFT code (1 atoms): 4 s on 16 vCPUs (AMD EPYC).", "RPBE single point, with a search for lower electronic states, in the DFT code (128 atoms): 354 s on 16 vCPUs (Intel Xeon).", "RPBE single point, with a search for lower electronic states, in the DFT code, 6 runs (126 to 128 atoms): 15 to 42 s each on one H100.", "r²SCAN relaxation, 9 runs (126 to 127 atoms): 302 to 1,092 s each on 16 vCPUs (AMD EPYC, Intel Xeon).", "r²SCAN single point, with a search for lower electronic states, in the DFT code, 2 runs (126 atoms): 49 to 81 s each on one H200.", "r²SCAN relaxation, 6 runs (126 to 127 atoms): 13 to 26 s each on one H100.", "r²SCAN relaxation (126 atoms): 17 s on one H200.", "r²SCAN single point, with a search for lower electronic states, in the DFT code, 2 runs (126 atoms): 92 to 94 s each on one H100."]}